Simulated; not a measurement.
{"film": "amorphous In–Ga–Zn oxide (In:Ga:Zn = 4:1:1)", "defect": "one F in place of an O", "series": "F atoms in place of O in amorphous In–Ga–Zn oxide (In:Ga:Zn = 4:1:1), from site to site", "method": "Plane-wave PAW DFT in our DFT code, at the one k-point (¼, ¼, ¼) and at the film's own fixed lattice. r²SCAN found the structures, with the middle of a smooth cutoff at 330 eV in the searches and then at 540 eV. HSE06, DD-PBE0 and HISS are single points at those structures, at 510 eV. DD-PBE0 has 1/ε∞ = 0.257 of exact exchange, by the film's calculated ε∞, and HISS is a double range-separated hybrid. An even number of electrons was relaxed without spin, and then tested for a lower magnetic state in r²SCAN, but not in the hybrids. \"HSE06, relaxed\" is no single point, but has each structure converged again in HSE06. At each charge DFT relaxed starting structures about the site. Where a first round of those gave a form of the wanted sort, with an even number of electrons, a learned potential proposed more. The lowest form of that sort was taken, which needn't be the lowest in the cell. Where hops were searched, it then settled, step by step, into any lower minimum that it reaches with its charge kept, either over less than 0.2 eV or, if that minimum is no hop away, by a way no higher than its lowest hop. The film wasn't annealed about it. At +1 it's the ion F⁻ at the chosen O's site, or within 2.5 Å of it. At −1, r²SCAN searched for a form that traps two further electrons on metals, of which one lies within 4.2 Å of that site or of the ion. Where there is none, or the level (+1/−1) lies over the conduction edge, it's a shallow donor as far as this search shows, and any such trap is at most metastable. Its starts had the ion at or beside its site, so that form and level are for an ion that has had no time to diffuse away. Parting into a neutral vacancy and a distant ion is often lower, and is estimated apart, where both were calculated. That adds the vacancy's formation energy to that of the added ion that is its cell's lowest in r²SCAN, with no interaction or barrier. Charge 0 wasn't searched, since all three traps of one electron that we tested gave it to the band in a larger cell. A hop moves the defect by over 1.5 Å, or changes which anions are bonded to each other. It keeps its charge all the way, and in r²SCAN has a barrier back of at least 0.15 eV. Ways on which the charge leaves for a band weren't aimed at, and don't count. A move of under 2.5 Å counts only if the ion both loses a metal and gains one. Changing places with an O was hardly searched. A hop may only cross the void that it's in, and leaving that can take several times as much, so the lowest doesn't show how mobile it is. Its hops were aimed at places between the film's atoms. Most leave its own site vacant, though an O may move in. Those by way of a second vacancy, which may be far lower, weren't searched. A hop's barrier is r²SCAN's highest saddle over the start, with no zero-point energy or correction for images. Where it has several, those within 0.1 eV of that one were tested too, and some lower ones, as where its prefactor is large. Its rate adds the waiting time over any of them that lengthens the wait by a quarter or more in some method. An untested one may still be the slowest. A rate is along that one way, and counts no time in any minimum but the start. A hop's end may fall further. A single hop may be undone, so these aren't the activation energies of diffusion. Climbing-image nudged elastic bands (NEBs) ran towards the likeliest neighbouring minima. A saddle was sought at each hump, and any that converged was relaxed down both sides, until saddles, or NEBs with no hump, joined the two ends, or a few rounds had run. The lowest hops found are given, with each sort of end in turn. Rates are from harmonic transition-state theory with quantum modes and no thermal expansion, times Skodje and Truhlar's tunnelling factor for a parabolic barrier. A prefactor is one saddle's rate divided by exp(−barrier/kT), so it includes the zero-point energy, which the barrier leaves out. Every method's rate has r²SCAN's prefactor, in which any other mode within 15 cm⁻¹ of zero counts as 15. The modes are the whole cell's, at the lower cutoff. Structures and charges are r²SCAN's. A way that was still unjoined after a few rounds of NEBs was dropped, unless those put it under every joined hop, in which case more were run. In, Ga and Zn count as bonded to O, F or N within 2.65, 2.35 and 2.5 Å, and to Cl within 0.35 more. Two anions are bonded within 2.1 Å, or 2.3 with Cl. A metal's count of O leaves out an added O₂. Its bond to O is broken or made if it passes that length by 0.15 Å on both sides.", "film's_making": "The film is modelled by 7 cubic, periodic and stoichiometric cells of 174 atoms, with no surface and no hydrogen of their own. A learned potential cooled each from a melt, at 10 K/ps from 1,900 to 700 K, at no pressure. 1 more of this film's cells was dropped for beginning to crystallise. r²SCAN relaxed the cells to zero pressure, though a cube keeps a shear stress of about 1 GPa, and aged them: it put a vacancy (neutral, and +2) or a proton at each O, or a hydride beside each metal atom, relaxed, undid that and relaxed again, and kept any form that was over 0.04 eV lower with no O–O or metal–metal bond. A wider search can still find lower ones. A sputtered or ALD film isn't made so, and its structure may differ.", "known_errors": "At 14 sites of seven such defects in two compositions, r²SCAN's search was repeated with about twice the starts and paths. Two, of F and Cl in an O's place, found lower starts and hadn't ended. Of the others' 14 lowest barriers, eight stayed within 0.05 eV, and six fell, by 3 to 23%, so a lower hop is often missed. Converged again in cells four times as large, in r²SCAN at the lower cutoff, 13 barriers moved by 0.06 eV (root mean square; 4% of their mean), and one of them by about 20%. Another, which moves 26 atoms, didn't converge there. At the same structures, 94 r²SCAN barriers, none of them O₂'s, differed in VASP by 0.05 eV (root mean square; 4% of their mean), and the oxide ion's by 9%. Against the RPA at the same structures, 131 barriers of F, Cl, N₂ and the oxide ion differed by 8% in r²SCAN, 4% in HSE06, 5% in DD-PBE0 and 14% in HISS (root mean squares, over their mean of 1.3 eV). These defects' prefactors weren't tested, and nor was the harmonic approximation.", "lab_check": "We know of no measured barrier or rate that is surely this defect's, so these values are unchecked.", "cell": {"atoms": "In48 Ga12 Zn12 O102", "side_Å": 13.18, "film's_density_g/cm³": 6.37}, "site": "cell 3, site 166 (In2GaZn), an O that was chosen at random, apart from its cell's others", "note_on_the_runs": "A run of rough relaxations has up to four, with the time of all and the steps of the longest.", "run_times": ["rough r²SCAN relaxations of a search, in our DFT code, 5 runs (174 atoms): 511 to 952 s each on 4 vCPUs (AMD EPYC).", "rough r²SCAN bands, with their saddles and descents, in our DFT code, 25 runs (174 atoms): 200 to 4,269 s each on 4 vCPUs (AMD EPYC, Intel Xeon).", "r²SCAN saddle search and single point, in our DFT code (174 atoms): 924 s on 8 vCPUs (Intel Xeon).", "single points in HSE06, DD-PBE0, HISS, with the search for lower states, in our DFT code, 2 runs (174 atoms): 966 to 2,571 s each on 16 vCPUs (AMD EPYC, Intel Xeon).", "HSE06 saddle search and single point, in our DFT code (174 atoms): 1,966 s on 16 vCPUs (AMD EPYC).", "r²SCAN relaxation and single point, in our DFT code (174 atoms): 272 s on 8 vCPUs (AMD EPYC).", "HSE06 relaxation and single point, in our DFT code (174 atoms): 1,902 s on 16 vCPUs (Intel Xeon).", "the whole cell's rough r²SCAN force constants, by finite differences, in our DFT code (174 atoms): 249 s on one H100.", "the whole cell's rough r²SCAN force constants, by finite differences, in our DFT code (174 atoms): 16,373 s on 4 vCPUs (AMD EPYC)."]}